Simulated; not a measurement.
{"property": "local vibrational modes of a defect", "host": "β-Ga₂O₃", "formula": "Ga2O3", "defect": "C on a site of O paired with N on a site of O", "symbol": "C_O–N_O", "charge": "+3", "space_group_of_the_host": "C2/m", "series": ["Local modes of C on a site of O paired with another defect, in β-Ga₂O₃", "Local modes of C_O–N_O in β-Ga₂O₃, by charge", "Local modes of C_O–N_O(+3) across hosts"], "method": "Every value is calculated by DFT, and not measured, in the plane-wave PAW program VASP 6.6.1, and is in the meta-GGA r²SCAN unless it's under another method's name. The cell has 80 sites, on the lattice of r²SCAN in our DFT code, with one mean-value k-point, a cutoff of 500 eV and the PAW files C_GW_new, Ga_d_GW, N_GW_new and O_GW_new. Its charge has a uniform background, and its forces no correction for that. Each run began with a rough one in PBEsol, from neutral atoms, whose mismatch in charge can set off a BRMIX warning there. The form and spin that it starts from were the lowest at this charge in HSE06, in a search of many sites, shapes and spins in our DFT code, on an earlier build, in which this charge is stable for some Fermi levels. That leaves out states whose carrier spreads into the host's bands. Such a search misses a lower form in about 4% of cases. r²SCAN relaxed that start, and moved each light atom (N#2 and C#1) by ±0.02 Å along three axes. The other force constants began as the perfect supercell's in r²SCAN, with guessed springs for new bonds. Those that a local mode needs were then calculated, by further moves along it, until at least 95% of it lay along calculated moves. That analysis is by our own code. To compare methods, the screened hybrid HSE06 and the GGAs PBEsol and RPBE were each set to relax the defect in that cell, and to move it there along the highest of those modes, up to three (only the highest of a degenerate set), allowing for a small change in their shape. All keep that one lattice. Each method's own would change its values. There is no dispersion term, spin–orbit coupling, temperature or zero-point expansion of the lattice.", "lab_check": "For modes of heavier atoms, r²SCAN passed a check against 45 measured lines in semiconductors, with none in an oxide. It found no mode for one. Its harmonic values of the rest were 2.0% off on average and 9% at worst, and its changes between defects in one host were 8% off, with the right sign in 269 of the 270 that were over 3%. HSE06 was about 2% off, and PBEsol and RPBE 3 to 4% too low. Over both H and heavier atoms, 45 isotope shifts were 4.6% off. Most of the measured lines were read in abstracts, reviews and tables, and no mode in a gap of the host's bands was among them.", "known_error": "In 95 defects in oxides, nitrides and other crystals with wide gaps, a cell of about twice this size changed local modes by 0.5% on average and 2.6% at most, but for one that relaxed otherwise. A 2×2×2 k-mesh changed those of about 120 defects by 0.2% on average and 3% at most. Harder PAW files at 950 eV changed 115 defects' modes by 0.5% on average and 7% at most. Moving every atom changed three defects' by at most 0.2%. A mode near a band's edge can count as local in one cell and not in another, and one can be missed if it's weakly localised, above all in a gap, or if it lies mostly on a displaced neighbour. Under 1,000 cm⁻¹ HSE06's values, which come from its forces, are now and then rough. ", "definitions": "A local mode here lies outside the perfect crystal's phonon bands (over 1% above their top, or in a gap and 2.5% clear of them), and has at least 30% of its kinetic energy on the light atoms and their neighbours. The defect's other atoms may have modes of their own, which are given apart, and only where they were calculated and lie over 2% above the bands. The point group is that of the atoms within about 3 Å of the defect, to 0.05 Å. Modes that it makes degenerate are given as one, at their mean, since the cell's shape and its k-points can split them, and can lower the point group too. Wavenumbers are harmonic unless they're called anharmonic, and are for each element's commonest isotope. Whether a mode shows in infrared absorption or Raman scattering isn't calculated. A light atom's force constants and own wavenumbers are with every other atom held, along its three principal axes, and aren't lines of a spectrum. Its quartiles are those of the wavenumbers among which its kinetic energy along that axis is shared once all atoms move. Inside the host's bands these are rough, since they rest mostly on the perfect crystal's force constants, and are no sharp lines. A small v is a vacancy.", "notes": ["In the search r²SCAN preferred a somewhat different structure, so in r²SCAN this one may be metastable."], "structure_in_r²SCAN": {"shape": "One C lies between the sites, with 1 N at 1.29 Å, 1 O at 1.37 Å and 1 Ga at 2.06 Å. One N lies 0.35 Å from a 3-fold site of O, with 1 C at 1.29 Å, 3 Ga at 1.98 to 2.37 Å and 1 O at 2.29 Å. A 3-fold site of O is empty, 1.79 Å from the C and 2.75 Å from the N. Those two atoms are 1.29 Å apart. Of the host's other atoms, these have drawn apart: O–Ga from 1.94 to 2.96 Å.", "point_group": "C1", "atoms_Å": {"C#1": "0.000 0.000 0.000", "N#2": "-1.270 0.044 0.212", "O#3": "0.616 1.074 -0.594", "Ga#4": "-2.065 0.239 -1.585", "Ga#5": "-1.892 -1.355 1.564", "Ga#6": "1.288 -1.213 1.055"}, "largest_force_left_eV/Å": 0.007}, "electrons_in_r²SCAN": {"net_spin_μB": 0, "least_gap_within_one_spin_at_the_k_point_eV": 3.06, "energies_of_other_net_spins_above_it_unrelaxed_eV": {"2 μB": 2.58}}, "top_of_the_host's_phonon_bands_in_r²SCAN": "809 cm⁻¹, from the force constants of a perfect cell of 170 sites. Those lack the long-range field of the longest longitudinal optical waves, which may lie higher, or in a gap. Without that field a gap among the optical bands can also close, and a mode in it then isn't listed.", "local_modes": [{"r²SCAN_wavenumber_cm⁻¹": 1493, "degeneracy": 1, "lies": "85% above the host's phonon bands", "motion": "It's shared by C#1 and N#2.", "shares_of_its_kinetic_energy": {"C#1": 0.56, "N#2": 0.43}, "moves_for_a_longest_of_1": {"C#1": "0.99 -0.09 -0.10", "N#2": "-0.80 0.02 0.11"}, "changes_of_bonds_with_those_moves": {"C#1–N#2": 1.81, "N#2–Ga#4": -0.22, "N#2–Ga#5": -0.3, "C#1–O#3": -0.39, "C#1–Ga#6": -0.63}, "isotopes_in_r²SCAN": [{"change": "¹⁵N in place of ¹⁴N at N#2", "wavenumber_cm⁻¹": 1472, "shift_cm⁻¹": -21.4}, {"change": "¹³C in place of ¹²C at C#1", "wavenumber_cm⁻¹": 1461, "shift_cm⁻¹": -32.6}], "by_method_cm⁻¹": {"r²SCAN": 1493, "HSE06": 1541, "PBEsol": 1472, "RPBE": 1454}, "methods'_range_as_%_of_their_mean": 5.8}, {"r²SCAN_wavenumber_cm⁻¹": 1036, "degeneracy": 1, "lies": "28% above the host's phonon bands", "motion": "It mainly stretches O#3–C#1.", "shares_of_its_kinetic_energy": {"C#1": 0.65, "O#3": 0.28, "N#2": 0.03}, "moves_for_a_longest_of_1": {"C#1": "-0.12 -0.85 0.51", "N#2": "-0.09 0.16 -0.09", "O#3": "0.16 0.48 -0.27"}, "changes_of_bonds_with_those_moves": {"N#2–Ga#4": -0.15, "N#2–Ga#5": 0.13, "C#1–O#3": 1.5, "C#1–Ga#6": -0.72}, "isotopes_in_r²SCAN": [{"change": "¹⁵N in place of ¹⁴N at N#2", "wavenumber_cm⁻¹": 1034, "shift_cm⁻¹": -1.1}, {"change": "¹³C in place of ¹²C at C#1", "wavenumber_cm⁻¹": 1009, "shift_cm⁻¹": -26.2}, {"change": "¹⁸O in place of ¹⁶O at O#3", "wavenumber_cm⁻¹": 1020, "shift_cm⁻¹": -16.0}], "by_method_cm⁻¹": {"r²SCAN": 1036, "HSE06": 1113, "PBEsol": 1063, "RPBE": 1041}, "methods'_range_as_%_of_their_mean": 7.3}], "light_atoms_in_r²SCAN": [{"atom": "N#2", "neighbours_Å": {"C#1": 1.288, "Ga#4": 1.975, "Ga#5": 2.043}, "principal_axes": [{"axis": "-0.98 -0.07 0.16", "force_constant_eV/Å²": 58.3, "own_wavenumber_cm⁻¹": 1064, "quartiles_cm⁻¹": [380, 800, 1490]}, {"axis": "-0.17 0.62 -0.77", "force_constant_eV/Å²": 21.1, "own_wavenumber_cm⁻¹": 640, "quartiles_cm⁻¹": [550, 560, 800]}, {"axis": "0.04 0.78 0.62", "force_constant_eV/Å²": 8.26, "own_wavenumber_cm⁻¹": 401, "quartiles_cm⁻¹": [270, 340, 420]}]}, {"atom": "C#1", "neighbours_Å": {"N#2": 1.288, "O#3": 1.373, "Ga#6": 2.059}, "principal_axes": [{"axis": "-0.99 0.05 0.09", "force_constant_eV/Å²": 61.1, "own_wavenumber_cm⁻¹": 1177, "quartiles_cm⁻¹": [550, 1490, 1490]}, {"axis": "0.01 -0.84 0.54", "force_constant_eV/Å²": 33.7, "own_wavenumber_cm⁻¹": 873, "quartiles_cm⁻¹": [490, 1040, 1040]}, {"axis": "0.11 0.54 0.84", "force_constant_eV/Å²": 12.6, "own_wavenumber_cm⁻¹": 535, "quartiles_cm⁻¹": [490, 570, 590]}]}], "bonds_by_method_Å": {"C#1–N#2": {"r²SCAN": 1.288, "HSE06": 1.285, "PBEsol": 1.296, "RPBE": 1.3}}, "host_crystal": {"primitive_cell_Å": ["0.0000 3.0398 0.0000", "-1.3888 0.0000 5.6410", "6.1283 -1.5199 0.0022"], "supercell_matrices": {"80 sites": [[-1, 1, -1], [2, 0, -1], [-3, -1, -1]]}}, "run_times": ["r²SCAN relaxation, force constants and local modes, in VASP, in the small cell (80 atoms): 3,409 s on 16 vCPUs (AMD EPYC).", "HSE06 relaxation and displacements, in VASP, in the small cell (80 atoms): 4,976 s on 32 vCPUs (AMD EPYC).", "PBEsol relaxation and displacements, in VASP, in the small cell (80 atoms): 816 s on 16 vCPUs (AMD EPYC).", "RPBE relaxation and displacements, in VASP, in the small cell (80 atoms): 532 s on 16 vCPUs (AMD EPYC).", "r²SCAN single point at another spin, in VASP, in the small cell (80 atoms): 305 s on 16 vCPUs (AMD EPYC)."]}